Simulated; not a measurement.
{"formula": "Pt(PO4)(OH)", "space_group": "P-1", "property": "effective masses", "method": {"name": "r²SCAN without spin–orbit coupling or phonons, as the bare bands' conductivity masses, averaged over each edge's carriers at 300 K", "program": "The DFT code and BoltzTraP2 26.3.1", "known_error": "We have no test on the edges of a gap that may lie between d levels, whose masses depend strongly on the functional."}, "notes": ["A carrier's mass is the harmonic mean over directions.", "The distance to the next band is the least at one k-point, among the states within 0.1 eV of the edge.", "Spin–orbit coupling on its heavy atoms can change the masses markedly.", "Coordinates of k are in the reciprocal axes of the conventional cell.", "The remaining notes are on the crystal's structure and ground state.", "In our tests on compounds of Rh, Ir, Pd, Pt or Au with oxygen or a halogen, the gap in r²SCAN was typically 30 to 50% narrower than HSE06's, which may itself be too wide."], "caution": "Some of these results are doubtful; see the notes after them.", "structure": {"cell": {"a": 5.146, "b": 5.221, "c": 7.169, "alpha": 107.22, "beta": 108.12, "gamma": 98.71}, "sites": [["Pt", "1a", 0, 0, 0], ["Pt", "1b", 0, 0, 0.5], ["H", "2i", 0.334, 0.9571, 0.3127], ["P", "2i", 0.3276, 0.6646, 0.7554], ["O", "2i", 0.0924, 0.6656, 0.8434], ["O", "2i", 0.1238, 0.8933, 0.2541], ["O", "2i", 0.2755, 0.3703, 0.5992], ["O", "2i", 0.3339, 0.878, 0.6416], ["O", "2i", 0.3779, 0.2504, 0.069]], "relaxed_in": "r²SCAN", "starting_structure": "a guess, made by putting other elements into another crystal's structure, and relaxing or resizing it with learned potentials"}, "values": {"electron_mass_mₑ": 2.1, "electron_masses_by_direction_mₑ": {"at 6° from c": 1.1, "at 15° from [1−10]": 3.0, "at 24° from the normal to the ac plane": 6.4}, "electron_density_of_states_mass_mₑ": 2.7, "effective_density_of_conduction_states_at_300_K_per_cm3": 1.1e+20, "conduction_bottom_at": "zone-boundary point k = (0.5, 0, 0)", "distance_to_the_next_conduction_band_eV": 0.25, "hole_mass_mₑ": 2.6, "hole_masses_by_direction_mₑ": {"at 28° from [110]": 1.3, "at 11° from [1−10]": 3.7, "at 12° from c": 10}, "hole_density_of_states_mass_mₑ": 8.8, "effective_density_of_valence_states_at_300_K_per_cm3": 6.5e+20, "valence_top_at": "near k = (0.4, 0.38, −0.47)", "distance_to_the_next_valence_band_eV": 0.1}, "ground_state": {"method": "r²SCAN", "program": "dft", "energy_above_hull_meV_per_atom": 0, "magnetic_order": "none"}, "notes_on_the_results": {"notes": ["The valence band comes within 0.02 eV of its top at the zone-boundary point k = (0.5, 0, 0) too.", "The gap of these bands, 1.98 eV, is well under HSE06's with spin–orbit coupling, 3.32, so their edges may be other states than the real ones, or have other shapes."]}, "run_times": {"this_property": ["r²SCAN single point with band energies, 5 runs (16 atoms, 72 k-points): from 13 s (bands at 184 k-points) to 22 s (bands at 320 k-points) on 16 vCPUs (Intel Xeon), summing to 82 s.", "r²SCAN single point with band energies (16 atoms, 72 k-points, bands at 1 k-point): 11 s on 4 vCPUs (Intel Xeon).", "BoltzTraP2, band interpolation and Boltzmann transport (16 atoms, 5 bands, 703 irreducible k-points): 27 s on 4 vCPUs (AMD EPYC).", "Together these used 24 vCPU-minutes."]}}